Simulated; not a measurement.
{"series": "Selective deposition: each precursor on a layer of SiMe₂(NMe₂)₂ [bis(dimethylamino)dimethylsilane] on amorphous SiO₂ with 4.1 OH per nm²", "what_changes": "the precursor", "about": "These values are gathered from the members' own records, and the series may have further members that aren't given here. A pair of members is compared in the methods that have both. The methods disagree on it if two put it in opposite orders, each by more than any stated margin, and it's otherwise too close to tell if one is within that margin. Signs are counted likewise. A percentage is null where the mean size is within the margin. Agreement between methods doesn't show that they're right.", "quantities": [{"quantity": "the whole precursor's adsorption energy on the full layer, in eV", "methods_and_checks": ["Plane-wave PAW DFT on slabs in the DFT code. Learned potentials proposed the structures, r²SCAN+rVV10 converged them, and any other method is a single point on those. Energies have no zero-point terms. Each member has the fastest of its searched reactions, by transition-state theory at 250 °C and 10 Pa, so the sort can change along the series. A product can fall back until its by-product leaves, or until a further step uses it up, which is assumed to take a second. An H atom that splits off an arriving molecule on a metal is assumed not to return. The layer is one packing in a small periodic cell, on an ideal slab, and a missing molecule repeats in every cell. A real layer has a range of gaps, and boundaries and dirt, and can spread aside to make room. A co-reactant can also change it, as by hydrolysing a silane's remaining ligands. So these numbers don't say whether a real film grows. No barrier in a layer has been checked against a measurement. Forty cases on layers were searched again, from another seed and with twice the effort. In r²SCAN+rVV10, 76 bound states moved by 0.06 eV on average (5% of the binding), and three were lower by 0.2 to 0.9 eV. 126 reactions' tops moved by 0.15 eV (13% of their mean distance from the gas's level): 12 were lower by 0.2 to 1.3 eV, and 14 higher by 0.2 to 1.0. So the fastest rate at 250 °C moved over a hundredfold on 17 of 75 faces. Both searches share their potentials and their rules for sites, and can miss the same path. These are calculated steps on ideal slabs, and no forecast of whether or where a film grows, even where the methods agree. A rule that we built on such steps called 22 of 50 published cases of selective deposition rightly (44%), where always saying “no selectivity” gets 25."], "members": [{"member": "AlMe₂(OiPr) [isopropoxodimethylaluminium]", "r²SCAN+rVV10": -1.44, "rev-vdW-DF2": -1.24, "optB88-vdW": -1.46, "HSE06-D3(BJ)": -1.37, "ωB97M-V": -1.46}, {"member": "AlMe₃ [trimethylaluminium]", "r²SCAN+rVV10": -1.29, "rev-vdW-DF2": -1.12, "optB88-vdW": -1.26, "HSE06-D3(BJ)": -1.21, "ωB97M-V": -1.3}, {"member": "CoCp(CO)₂ [dicarbonyl(cyclopentadienyl)cobalt]", "r²SCAN+rVV10": -0.66, "rev-vdW-DF2": -0.6, "optB88-vdW": -0.85, "HSE06-D3(BJ)": -0.66}, {"member": "CoCp₂ [bis(cyclopentadienyl)cobalt]", "r²SCAN+rVV10": -0.72, "HSE06-D3(BJ)": -0.76}, {"member": "Hf(MeCp)₂Me(OMe) [methoxo(methyl)bis(methylcyclopentadienyl)hafnium]", "r²SCAN+rVV10": -0.91, "rev-vdW-DF2": -0.88, "optB88-vdW": -1.28, "HSE06-D3(BJ)": -1.01, "ωB97M-V": -1.06}, {"member": "Hf(MeCp)₂Me₂ [dimethylbis(methylcyclopentadienyl)hafnium]", "r²SCAN+rVV10": -0.88, "rev-vdW-DF2": -0.82, "optB88-vdW": -1.21, "ωB97M-V": -1.01}, {"member": "Hf(NEtMe)₄ [tetrakis(ethylmethylamido)hafnium]", "r²SCAN+rVV10": -0.79, "rev-vdW-DF2": -0.73, "optB88-vdW": -1.13, "HSE06-D3(BJ)": -0.86, "ωB97M-V": -0.89}, {"member": "Hf(NMe₂)₄ [tetrakis(dimethylamido)hafnium]", "r²SCAN+rVV10": -0.72, "rev-vdW-DF2": -0.63, "optB88-vdW": -0.99, "HSE06-D3(BJ)": -0.76, "ωB97M-V": -0.85}, {"member": "Hf(NO₃)₄ [tetrakis(nitrato)hafnium]", "r²SCAN+rVV10": -0.55, "rev-vdW-DF2": -0.45, "optB88-vdW": -0.75, "HSE06-D3(BJ)": -0.52}, {"member": "Hf(OiPr)₄ [tetraisopropoxohafnium]", "r²SCAN+rVV10": -1.13, "rev-vdW-DF2": -0.91, "optB88-vdW": -1.3, "HSE06-D3(BJ)": -1.01, "ωB97M-V": -1.25}, {"member": "Hf(OtBu)₄ [tetrakis(tert-butoxo)hafnium]", "r²SCAN+rVV10": -0.95, "rev-vdW-DF2": -0.86, "optB88-vdW": -1.36, "HSE06-D3(BJ)": -1.0, "ωB97M-V": -1.08}, {"member": "HfCl₄ [hafnium tetrachloride]", "r²SCAN+rVV10": -1.1, "rev-vdW-DF2": -0.74, "optB88-vdW": -1.0, "HSE06-D3(BJ)": -1.06, "ωB97M-V": -1.35}, {"member": "HfCp(NMe₂)₃ [(cyclopentadienyl)tris(dimethylamido)hafnium]", "r²SCAN+rVV10": -0.79, "rev-vdW-DF2": -0.73, "optB88-vdW": -1.12, "HSE06-D3(BJ)": -0.86, "ωB97M-V": -0.93}, {"member": "HfCp(OMe)₃ [(cyclopentadienyl)trimethoxohafnium]", "r²SCAN+rVV10": -0.76, "rev-vdW-DF2": -0.61, "HSE06-D3(BJ)": -0.77, "ωB97M-V": -0.92}, {"member": "HfCpCl₃ [trichloro(cyclopentadienyl)hafnium]", "r²SCAN+rVV10": -0.77, "rev-vdW-DF2": -0.71, "optB88-vdW": -1.0, "HSE06-D3(BJ)": -0.86, "ωB97M-V": -0.87}, {"member": "HfCp₂Cl₂ [dichlorobis(cyclopentadienyl)hafnium]", "r²SCAN+rVV10": -0.86, "rev-vdW-DF2": -0.81, "optB88-vdW": -1.16, "HSE06-D3(BJ)": -0.96, "ωB97M-V": -0.99}, {"member": "HfCp₂Me₂ [bis(cyclopentadienyl)dimethylhafnium]", "r²SCAN+rVV10": -0.84, "rev-vdW-DF2": -0.79, "optB88-vdW": -1.15, "HSE06-D3(BJ)": -0.92, "ωB97M-V": -0.96}, {"member": "HfI₄ [hafnium tetraiodide]", "r²SCAN+rVV10": -0.65, "rev-vdW-DF2": -0.26, "optB88-vdW": -0.58, "HSE06-D3(BJ)": -0.94, "ωB97M-V": -1.13}, {"member": "Mo(CO)₆ [hexacarbonylmolybdenum]", "r²SCAN+rVV10": -0.55, "rev-vdW-DF2": -0.45, "optB88-vdW": -0.76, "HSE06-D3(BJ)": -0.6, "ωB97M-V": -0.61}, {"member": "Mo(MeCp)(CO)₂(NO) [dicarbonyl(methylcyclopentadienyl)(nitrosyl)molybdenum]", "r²SCAN+rVV10": -0.77, "rev-vdW-DF2": -0.72, "optB88-vdW": -1.01, "HSE06-D3(BJ)": -0.82, "ωB97M-V": -0.85}, {"member": "Mo(NtBu)₂(NMe₂)₂ [bis(tert-butylimido)bis(dimethylamido)molybdenum]", "r²SCAN+rVV10": -0.79, "rev-vdW-DF2": -0.73, "optB88-vdW": -1.14, "HSE06-D3(BJ)": -0.87, "ωB97M-V": -0.9}, {"member": "MoCl₅ [molybdenum pentachloride]", "r²SCAN+rVV10": -0.99, "rev-vdW-DF2": -0.85, "optB88-vdW": -1.03, "HSE06-D3(BJ)": -0.94}, {"member": "MoCp₂H₂ [bis(cyclopentadienyl)dihydridomolybdenum]", "r²SCAN+rVV10": -0.79, "rev-vdW-DF2": -0.77, "optB88-vdW": -1.09, "HSE06-D3(BJ)": -0.88, "ωB97M-V": -0.9}, {"member": "MoF₆ [molybdenum hexafluoride]", "r²SCAN+rVV10": -0.64, "rev-vdW-DF2": -0.6, "optB88-vdW": -0.82, "HSE06-D3(BJ)": -0.51}, {"member": "MoOCl₄ [tetrachlorooxomolybdenum]", "note": "It's held by a transfer of charge, with no bond, and so this depends on its coverage.", "r²SCAN+rVV10": -0.87, "rev-vdW-DF2": -0.81, "optB88-vdW": -1.06, "HSE06-D3(BJ)": -0.91}, {"member": "MoOF₄ [tetrafluorooxomolybdenum]", "r²SCAN+rVV10": -1.11, "rev-vdW-DF2": -0.91, "optB88-vdW": -1.06}, {"member": "MoO₂Br₂ [dibromodioxomolybdenum]", "r²SCAN+rVV10": -0.86, "rev-vdW-DF2": -0.7, "optB88-vdW": -0.83, "HSE06-D3(BJ)": -0.81}, {"member": "MoO₂Cl₂ [dichlorodioxomolybdenum]", "r²SCAN+rVV10": -0.91, "rev-vdW-DF2": -0.75, "optB88-vdW": -0.88, "HSE06-D3(BJ)": -0.84}, {"member": "Ru(C₆H₆)(chd) [(benzene)(1,3-cyclohexadiene)ruthenium]", "r²SCAN+rVV10": -0.77, "optB88-vdW": -1.03, "HSE06-D3(BJ)": -0.79, "ωB97M-V": -0.94}, {"member": "Ru(EtCp)(NC₄H₄) [(ethylcyclopentadienyl)(pyrrolyl)ruthenium]", "r²SCAN+rVV10": -0.68, "rev-vdW-DF2": -0.62, "optB88-vdW": -0.96, "HSE06-D3(BJ)": -0.73, "ωB97M-V": -0.82}, {"member": "Ru(EtCp)(dmpd) [(2,4-dimethylpentadienyl)(ethylcyclopentadienyl)ruthenium]", "r²SCAN+rVV10": -0.81, "rev-vdW-DF2": -0.77, "optB88-vdW": -1.11, "HSE06-D3(BJ)": -0.87, "ωB97M-V": -0.92}, {"member": "Ru(EtCp)₂ [bis(ethylcyclopentadienyl)ruthenium]", "r²SCAN+rVV10": -0.79, "rev-vdW-DF2": -0.75, "optB88-vdW": -1.1, "HSE06-D3(BJ)": -0.86, "ωB97M-V": -0.91}, {"member": "Ru(PhEt)(Et-chd) [(1-ethyl-1,4-cyclohexadiene)(ethylbenzene)ruthenium]", "r²SCAN+rVV10": -0.86, "rev-vdW-DF2": -0.79, "optB88-vdW": -1.21, "HSE06-D3(BJ)": -0.93}, {"member": "Ru(acac)₂(CO)₂ [bis(acetylacetonato)dicarbonylruthenium]", "r²SCAN+rVV10": -0.8, "rev-vdW-DF2": -0.74, "optB88-vdW": -1.1, "HSE06-D3(BJ)": -0.84, "ωB97M-V": -0.87}, {"member": "Ru(acac)₃ [tris(acetylacetonato)ruthenium]", "r²SCAN+rVV10": -0.9, "rev-vdW-DF2": -0.82, "optB88-vdW": -1.21, "HSE06-D3(BJ)": -0.94}, {"member": "Ru(chd)(CO)₃ [tricarbonyl(1,3-cyclohexadiene)ruthenium]", "r²SCAN+rVV10": -0.74, "rev-vdW-DF2": -0.68, "optB88-vdW": -0.99, "HSE06-D3(BJ)": -0.79, "ωB97M-V": -0.81}, {"member": "Ru(dmbd)(CO)₃ [tricarbonyl(2,3-dimethylbutadiene)ruthenium]", "r²SCAN+rVV10": -0.74, "rev-vdW-DF2": -0.68, "optB88-vdW": -1.02, "HSE06-D3(BJ)": -0.77, "ωB97M-V": -0.81}, {"member": "Ru(dmpd)₂ [bis(2,4-dimethylpentadienyl)ruthenium]", "r²SCAN+rVV10": -0.87, "rev-vdW-DF2": -0.82, "optB88-vdW": -1.2, "HSE06-D3(BJ)": -0.92, "ωB97M-V": -0.99}, {"member": "RuCpEt(CO)₂ [dicarbonyl(cyclopentadienyl)(ethyl)ruthenium]", "r²SCAN+rVV10": -0.78, "rev-vdW-DF2": -0.72, "optB88-vdW": -1.02, "HSE06-D3(BJ)": -0.8, "ωB97M-V": -0.83}, {"member": "RuCp₂ [bis(cyclopentadienyl)ruthenium]", "r²SCAN+rVV10": -0.72, "optB88-vdW": -0.98, "HSE06-D3(BJ)": -0.77, "ωB97M-V": -0.82}, {"member": "Ta(NMe₂)₅ [pentakis(dimethylamido)tantalum]", "r²SCAN+rVV10": -0.82, "rev-vdW-DF2": -0.76, "optB88-vdW": -1.15, "HSE06-D3(BJ)": -0.88, "ωB97M-V": -0.91}, {"member": "Ti(NMe₂)₄ [tetrakis(dimethylamido)titanium]", "r²SCAN+rVV10": -0.71, "rev-vdW-DF2": -0.63, "HSE06-D3(BJ)": -0.77, "ωB97M-V": -0.8}, {"member": "TiCl₄ [titanium tetrachloride]", "r²SCAN+rVV10": -0.68, "rev-vdW-DF2": -0.39, "optB88-vdW": -0.64, "HSE06-D3(BJ)": -0.65}, {"member": "WCl₅ [tungsten pentachloride]", "r²SCAN+rVV10": -1.11, "rev-vdW-DF2": -0.95, "optB88-vdW": -1.13, "HSE06-D3(BJ)": -1.1}, {"member": "WF₆ [tungsten hexafluoride]", "r²SCAN+rVV10": -0.44, "rev-vdW-DF2": -0.36, "optB88-vdW": -0.57, "HSE06-D3(BJ)": -0.46}, {"member": "Zr(NMe₂)₄ [tetrakis(dimethylamido)zirconium]", "r²SCAN+rVV10": -0.73, "rev-vdW-DF2": -0.64, "optB88-vdW": -1.0, "HSE06-D3(BJ)": -0.77, "ωB97M-V": -0.81}]}, {"quantity": "the energy of the fastest reaction's top on the full layer, from the reactants, in eV"}, {"quantity": "the whole precursor's adsorption energy on the layer with one molecule missing, in eV", "methods_and_checks": ["Plane-wave PAW DFT on slabs in the DFT code. Learned potentials proposed the structures, r²SCAN+rVV10 converged them, and any other method is a single point on those. Energies have no zero-point terms. Each member has the fastest of its searched reactions, by transition-state theory at 250 °C and 10 Pa, so the sort can change along the series. A product can fall back until its by-product leaves, or until a further step uses it up, which is assumed to take a second. An H atom that splits off an arriving molecule on a metal is assumed not to return. The layer is one packing in a small periodic cell, on an ideal slab, and a missing molecule repeats in every cell. A real layer has a range of gaps, and boundaries and dirt, and can spread aside to make room. A co-reactant can also change it, as by hydrolysing a silane's remaining ligands. So these numbers don't say whether a real film grows. No barrier in a layer has been checked against a measurement. Forty cases on layers were searched again, from another seed and with twice the effort. In r²SCAN+rVV10, 76 bound states moved by 0.06 eV on average (5% of the binding), and three were lower by 0.2 to 0.9 eV. 126 reactions' tops moved by 0.15 eV (13% of their mean distance from the gas's level): 12 were lower by 0.2 to 1.3 eV, and 14 higher by 0.2 to 1.0. So the fastest rate at 250 °C moved over a hundredfold on 17 of 75 faces. Both searches share their potentials and their rules for sites, and can miss the same path. These are calculated steps on ideal slabs, and no forecast of whether or where a film grows, even where the methods agree. A rule that we built on such steps called 22 of 50 published cases of selective deposition rightly (44%), where always saying “no selectivity” gets 25."], "members": [{"member": "AlMe₂(OiPr) [isopropoxodimethylaluminium]", "r²SCAN+rVV10": -1.62, "rev-vdW-DF2": -1.41, "optB88-vdW": -1.69, "HSE06-D3(BJ)": -1.6, "ωB97M-V": -1.59}, {"member": "AlMe₃ [trimethylaluminium]", "r²SCAN+rVV10": -1.19, "rev-vdW-DF2": -1.01, "optB88-vdW": -1.17, "HSE06-D3(BJ)": -1.16, "ωB97M-V": -1.17}, {"member": "CoCp(CO)₂ [dicarbonyl(cyclopentadienyl)cobalt]", "r²SCAN+rVV10": -0.67, "rev-vdW-DF2": -0.59, "optB88-vdW": -0.87, "ωB97M-V": -0.72}, {"member": "CoCp₂ [bis(cyclopentadienyl)cobalt]", "r²SCAN+rVV10": -0.67, "rev-vdW-DF2": -0.61, "optB88-vdW": -0.94, "HSE06-D3(BJ)": -0.75}, {"member": "Hf(MeCp)₂Me(OMe) [methoxo(methyl)bis(methylcyclopentadienyl)hafnium]", "r²SCAN+rVV10": -0.93, "rev-vdW-DF2": -0.86, "optB88-vdW": -1.25, "HSE06-D3(BJ)": -1.03, "ωB97M-V": -1.05}, {"member": "Hf(MeCp)₂Me₂ [dimethylbis(methylcyclopentadienyl)hafnium]", "r²SCAN+rVV10": -0.87, "rev-vdW-DF2": -0.8, "optB88-vdW": -1.23, "HSE06-D3(BJ)": -1.02, "ωB97M-V": -1.05}, {"member": "Hf(NEtMe)₄ [tetrakis(ethylmethylamido)hafnium]", "r²SCAN+rVV10": -0.89, "rev-vdW-DF2": -0.85, "optB88-vdW": -1.29, "HSE06-D3(BJ)": -1.01, "ωB97M-V": -1.0}, {"member": "Hf(NMe₂)₄ [tetrakis(dimethylamido)hafnium]", "r²SCAN+rVV10": -0.76, "rev-vdW-DF2": -0.68, "optB88-vdW": -1.13, "HSE06-D3(BJ)": -0.91, "ωB97M-V": -0.88}, {"member": "Hf(NO₃)₄ [tetrakis(nitrato)hafnium]", "r²SCAN+rVV10": -0.91, "rev-vdW-DF2": -0.65, "optB88-vdW": -1.1, "HSE06-D3(BJ)": -0.81}, {"member": "Hf(OiPr)₄ [tetraisopropoxohafnium]", "r²SCAN+rVV10": -1.13, "rev-vdW-DF2": -1.08, "optB88-vdW": -1.63, "HSE06-D3(BJ)": -1.31, "ωB97M-V": -1.32}, {"member": "Hf(OtBu)₄ [tetrakis(tert-butoxo)hafnium]", "r²SCAN+rVV10": -1.07, "rev-vdW-DF2": -0.9, "optB88-vdW": -1.53, "HSE06-D3(BJ)": -1.12, "ωB97M-V": -1.25}, {"member": "HfCl₄ [hafnium tetrachloride]", "r²SCAN+rVV10": -1.16, "rev-vdW-DF2": -0.82, "optB88-vdW": -1.07, "HSE06-D3(BJ)": -1.2, "ωB97M-V": -1.4}, {"member": "HfCp(NMe₂)₃ [(cyclopentadienyl)tris(dimethylamido)hafnium]", "r²SCAN+rVV10": -0.88, "rev-vdW-DF2": -0.81, "optB88-vdW": -1.17, "HSE06-D3(BJ)": -0.95, "ωB97M-V": -0.98}, {"member": "HfCp(OMe)₃ [(cyclopentadienyl)trimethoxohafnium]", "r²SCAN+rVV10": -0.89, "rev-vdW-DF2": -0.78, "optB88-vdW": -1.15, "HSE06-D3(BJ)": -0.95, "ωB97M-V": -0.98}, {"member": "HfCpCl₃ [trichloro(cyclopentadienyl)hafnium]", "r²SCAN+rVV10": -0.71, "rev-vdW-DF2": -0.67, "optB88-vdW": -0.94, "HSE06-D3(BJ)": -0.85, "ωB97M-V": -0.81}, {"member": "HfCp₂Cl₂ [dichlorobis(cyclopentadienyl)hafnium]", "r²SCAN+rVV10": -0.87, "rev-vdW-DF2": -0.81, "optB88-vdW": -1.12, "HSE06-D3(BJ)": -0.99, "ωB97M-V": -0.98}, {"member": "HfCp₂Me₂ [bis(cyclopentadienyl)dimethylhafnium]", "r²SCAN+rVV10": -0.82, "rev-vdW-DF2": -0.73, "optB88-vdW": -1.1, "HSE06-D3(BJ)": -0.94, "ωB97M-V": -0.96}, {"member": "HfI₄ [hafnium tetraiodide]", "r²SCAN+rVV10": -0.82, "rev-vdW-DF2": -0.52, "optB88-vdW": -0.8, "HSE06-D3(BJ)": -1.12, "ωB97M-V": -1.21}, {"member": "Mo(CO)₆ [hexacarbonylmolybdenum]", "r²SCAN+rVV10": -0.59, "rev-vdW-DF2": -0.5, "optB88-vdW": -0.81, "ωB97M-V": -0.65}, {"member": "Mo(MeCp)(CO)₂(NO) [dicarbonyl(methylcyclopentadienyl)(nitrosyl)molybdenum]", "r²SCAN+rVV10": -0.77, "rev-vdW-DF2": -0.66, "optB88-vdW": -1.01, "HSE06-D3(BJ)": -0.85, "ωB97M-V": -0.88}, {"member": "Mo(NtBu)₂(NMe₂)₂ [bis(tert-butylimido)bis(dimethylamido)molybdenum]", "r²SCAN+rVV10": -0.89, "rev-vdW-DF2": -0.82, "optB88-vdW": -1.27, "HSE06-D3(BJ)": -1.0, "ωB97M-V": -1.0}, {"member": "MoCl₅ [molybdenum pentachloride]", "note": "The full layer's own pose binds less well without the missing molecule.", "r²SCAN+rVV10": -0.81, "rev-vdW-DF2": -0.68, "optB88-vdW": -0.85, "HSE06-D3(BJ)": -0.83}, {"member": "MoCp₂H₂ [bis(cyclopentadienyl)dihydridomolybdenum]", "r²SCAN+rVV10": -0.74, "rev-vdW-DF2": -0.68, "optB88-vdW": -1.02, "HSE06-D3(BJ)": -0.87, "ωB97M-V": -0.88}, {"member": "MoF₆ [molybdenum hexafluoride]", "r²SCAN+rVV10": -0.49, "rev-vdW-DF2": -0.42, "optB88-vdW": -0.61, "HSE06-D3(BJ)": -0.4}, {"member": "MoOCl₄ [tetrachlorooxomolybdenum]", "note": "It's held by a transfer of charge, with no bond, and so this depends on its coverage.", "r²SCAN+rVV10": -0.78, "rev-vdW-DF2": -0.64, "optB88-vdW": -0.98, "HSE06-D3(BJ)": -0.85}, {"member": "MoOF₄ [tetrafluorooxomolybdenum]", "note": "No sound bound state of the whole precursor was found."}, {"member": "MoO₂Br₂ [dibromodioxomolybdenum]", "r²SCAN+rVV10": -0.78, "rev-vdW-DF2": -0.61, "optB88-vdW": -0.77, "HSE06-D3(BJ)": -0.79}, {"member": "MoO₂Cl₂ [dichlorodioxomolybdenum]", "note": "The full layer's own pose binds less well without the missing molecule.", "r²SCAN+rVV10": -0.7, "rev-vdW-DF2": -0.56, "optB88-vdW": -0.7, "HSE06-D3(BJ)": -0.7}, {"member": "Ru(C₆H₆)(chd) [(benzene)(1,3-cyclohexadiene)ruthenium]", "r²SCAN+rVV10": -0.79, "rev-vdW-DF2": -0.72, "optB88-vdW": -1.09, "HSE06-D3(BJ)": -0.9, "ωB97M-V": -0.94}, {"member": "Ru(EtCp)(NC₄H₄) [(ethylcyclopentadienyl)(pyrrolyl)ruthenium]", "r²SCAN+rVV10": -1.03, "rev-vdW-DF2": -1.01, "optB88-vdW": -1.37, "HSE06-D3(BJ)": -1.21, "ωB97M-V": -1.09}, {"member": "Ru(EtCp)(dmpd) [(2,4-dimethylpentadienyl)(ethylcyclopentadienyl)ruthenium]", "r²SCAN+rVV10": -0.88, "rev-vdW-DF2": -0.8, "optB88-vdW": -1.19, "HSE06-D3(BJ)": -0.96, "ωB97M-V": -1.0}, {"member": "Ru(EtCp)₂ [bis(ethylcyclopentadienyl)ruthenium]", "r²SCAN+rVV10": -0.98, "rev-vdW-DF2": -0.87, "optB88-vdW": -1.3, "ωB97M-V": -1.12}, {"member": "Ru(PhEt)(Et-chd) [(1-ethyl-1,4-cyclohexadiene)(ethylbenzene)ruthenium]", "rev-vdW-DF2": -0.96, "optB88-vdW": -1.42, "HSE06-D3(BJ)": -1.13}, {"member": "Ru(acac)₂(CO)₂ [bis(acetylacetonato)dicarbonylruthenium]", "r²SCAN+rVV10": -1.08, "rev-vdW-DF2": -0.95, "optB88-vdW": -1.54, "HSE06-D3(BJ)": -1.19, "ωB97M-V": -1.32}, {"member": "Ru(acac)₃ [tris(acetylacetonato)ruthenium]", "r²SCAN+rVV10": -1.21, "rev-vdW-DF2": -1.09, "optB88-vdW": -1.71, "HSE06-D3(BJ)": -1.33}, {"member": "Ru(chd)(CO)₃ [tricarbonyl(1,3-cyclohexadiene)ruthenium]", "r²SCAN+rVV10": -0.71, "rev-vdW-DF2": -0.63, "optB88-vdW": -0.93, "HSE06-D3(BJ)": -0.75, "ωB97M-V": -0.77}, {"member": "Ru(dmbd)(CO)₃ [tricarbonyl(2,3-dimethylbutadiene)ruthenium]", "r²SCAN+rVV10": -0.64, "rev-vdW-DF2": -0.55, "optB88-vdW": -0.91, "HSE06-D3(BJ)": -0.71, "ωB97M-V": -0.76}, {"member": "Ru(dmpd)₂ [bis(2,4-dimethylpentadienyl)ruthenium]", "r²SCAN+rVV10": -0.78, "rev-vdW-DF2": -0.71, "optB88-vdW": -1.08, "HSE06-D3(BJ)": -0.86, "ωB97M-V": -0.88}, {"member": "RuCpEt(CO)₂ [dicarbonyl(cyclopentadienyl)(ethyl)ruthenium]", "r²SCAN+rVV10": -0.77, "rev-vdW-DF2": -0.72, "optB88-vdW": -1.02, "HSE06-D3(BJ)": -0.83, "ωB97M-V": -0.84}, {"member": "RuCp₂ [bis(cyclopentadienyl)ruthenium]", "rev-vdW-DF2": -0.63, "optB88-vdW": -0.96, "HSE06-D3(BJ)": -0.8, "ωB97M-V": -0.81}, {"member": "Ta(NMe₂)₅ [pentakis(dimethylamido)tantalum]", "r²SCAN+rVV10": -0.85, "rev-vdW-DF2": -0.79, "optB88-vdW": -1.21, "HSE06-D3(BJ)": -0.96}, {"member": "Ti(NMe₂)₄ [tetrakis(dimethylamido)titanium]", "r²SCAN+rVV10": -0.76, "rev-vdW-DF2": -0.65, "optB88-vdW": -1.03, "HSE06-D3(BJ)": -0.81, "ωB97M-V": -0.85}, {"member": "TiCl₄ [titanium tetrachloride]", "r²SCAN+rVV10": -0.55, "rev-vdW-DF2": -0.27, "optB88-vdW": -0.51, "HSE06-D3(BJ)": -0.58}, {"member": "WCl₅ [tungsten pentachloride]", "note": "The full layer's own pose binds less well without the missing molecule.", "r²SCAN+rVV10": -0.94, "rev-vdW-DF2": -0.8, "HSE06-D3(BJ)": -0.98}, {"member": "WF₆ [tungsten hexafluoride]", "r²SCAN+rVV10": -0.45, "rev-vdW-DF2": -0.32, "optB88-vdW": -0.58, "HSE06-D3(BJ)": -0.53}, {"member": "Zr(NMe₂)₄ [tetrakis(dimethylamido)zirconium]", "r²SCAN+rVV10": -0.77, "optB88-vdW": -1.14, "HSE06-D3(BJ)": -0.92, "ωB97M-V": -0.9}]}, {"quantity": "the energy of the fastest reaction's top on the layer with one molecule missing, from the reactants, in eV"}]}